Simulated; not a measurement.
{"formula": "Sr3In8Ge3", "space_group": "Immm", "property": "Bader charges", "method": {"name": "r²SCAN, with Bader's analysis of the density", "program": "our DFT code", "known_error": "In our tests on over 100 crystals, our DFT code's and VASP's mean charges of an element differed by 0.01 e in the median, and by about 0.3 e at most, in perchlorates, where our DFT code's match a calculation with all the electrons."}, "notes": ["Sites are numbered by element in the order of the structure's list, and are given only where an element's atoms differ by 0.05 e or more.", "A Bader charge is not an oxidation state: in a salt it's usually smaller, and in an alloy it also counts how the atoms share the space.", "Our own script averages the atoms' charges, and gives any maximum of the density on a bond between two like atoms of a non-metal or metalloid to those atoms.", "Electrons between the atoms, as in an electride, count as an atom's unless the density has a maximum there."], "values": {"mean_charges_e": {"Sr": 1.36, "In": -0.29, "Ge": -0.6}, "charges_of_unlike_sites_e": {"In1": -0.2, "In2": -0.37}, "mean_basin_volumes_Å3": {"Sr": 20.9, "In": 29.2, "Ge": 26.6}}, "structure": {"cell": {"a": 5, "b": 11.169, "c": 13.468}, "sites": [["Sr", "2a", 0, 0, 0], ["Sr", "4i", 0, 0, 0.3257], ["In", "8l", 0, 0.2755, 0.1365], ["In", "8l", 0, 0.3715, 0.3419], ["Ge", "2d", 0.5, 0, 0.5], ["Ge", "4h", 0, 0.2047, 0.5]], "relaxed_in": "r²SCAN", "starting_structure": "a guess, made by putting other elements into a known structure and scaling its cell"}, "ground_state": {"method": "r²SCAN", "program": "our DFT code", "energy_above_hull_meV_per_atom": 111, "magnetic_order": "none"}, "run_times": {"this_property": ["Our DFT code, r²SCAN single point with Bader charges (14 atoms, 288 k-points): 22 s on 16 vCPUs (Intel Xeon)."]}}